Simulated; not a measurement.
{"series": "Adsorption of the methylaluminium chlorides on β-Si₃N₄(0001) with 6.0 F and 6.0 NH per nm²", "what_changes": "the number of Cl", "about": "These values are gathered from the members' own records, and the series may have further members that aren't given here. A pair of members is compared in the methods that have both. The methods disagree on it if two put it in opposite orders, each by more than any stated margin, and it's otherwise too close to tell if one is within that margin. Signs are counted likewise. A percentage is null where the mean size is within the margin. Agreement between methods doesn't show that they're right.", "quantities": [{"quantity": "adsorption energy, in eV", "methods_and_checks": ["Plane-wave PAW DFT, with one adsorbate in a periodic slab's cell. A learned potential proposed the poses, r²SCAN+rVV10 relaxed the best, and the other functionals took its lowest structure, which they relaxed again on metals and left as it was elsewhere, so another form may be lower in them. Each value is for the lowest structure found in which the adsorbate stays whole, counted from the clean slab and the free adsorbate, and is negative for binding. A member that reacted in every start, or in effect in its lowest structure, is missing. Reactions weren't searched for and no barrier was calculated, so a member with no remark on a lower product may be only metastable too. Members can also differ in their cell, as each one's coverage shows, and unlike surfaces in their slab's thickness and in how fully they're ended."], "members": [{"member": "AlMe3", "note": "0.7 per nm²; Al bonded to the surface's F at 2.06 Å; counted from the monomer, though its vapour can be largely dimers; the search also met a lower product of a reaction, at -0.95 eV in r²SCAN+rVV10; its class is unchecked against measurements", "r²SCAN+rVV10": -0.73, "rev-vdW-DF2": -0.59, "RPBE-D3": -0.58, "HSE06-D3": -0.76, "ωB97M-V": -0.74}, {"member": "AlMe2Cl", "note": "0.7 per nm²; Al bonded to the surface's F at 1.97 Å, hydrogen-bonded; counted from the monomer, though its vapour can be largely dimers; its class is unchecked against measurements", "r²SCAN+rVV10": -0.9, "rev-vdW-DF2": -0.75, "RPBE-D3": -0.72, "HSE06-D3": -0.97, "ωB97M-V": -0.92}, {"member": "AlCl3", "note": "0.7 per nm²; Al bonded to the surface's F at 1.88 Å; counted from the monomer, though its vapour can be largely dimers; its class is unchecked against measurements", "r²SCAN+rVV10": -1.08, "rev-vdW-DF2": -0.89, "RPBE-D3": -0.86, "HSE06-D3": -1.14, "ωB97M-V": -1.09}], "agreement": {"margin": 0.05, "all methods": {"on_each_member's_sign": {"agree": 3, "disagree": 0}, "on_each_pair's_order": {"agree": 3, "disagree": 0}}, "rev-vdW-DF2 against r²SCAN+rVV10": {"on_each_member's_sign": {"agree": 3, "disagree": 0}, "on_each_pair's_order": {"agree": 3, "disagree": 0}, "mean_difference": 0.16, "mean_absolute_difference_as_percent_of_the_mean_size": 17.7, "mean_absolute_difference_in_changes_between_members_as_percent_of_their_mean_size": 14.3}, "RPBE-D3 against r²SCAN+rVV10": {"on_each_member's_sign": {"agree": 3, "disagree": 0}, "on_each_pair's_order": {"agree": 3, "disagree": 0}, "mean_difference": 0.183, "mean_absolute_difference_as_percent_of_the_mean_size": 20.3, "mean_absolute_difference_in_changes_between_members_as_percent_of_their_mean_size": 20.0}, "HSE06-D3 against r²SCAN+rVV10": {"on_each_member's_sign": {"agree": 3, "disagree": 0}, "on_each_pair's_order": {"agree": 3, "disagree": 0}, "mean_difference": -0.0533, "mean_absolute_difference_as_percent_of_the_mean_size": 5.9, "mean_absolute_difference_in_changes_between_members_as_percent_of_their_mean_size": 11.4}, "ωB97M-V against r²SCAN+rVV10": {"on_each_member's_sign": {"agree": 3, "disagree": 0}, "on_each_pair's_order": {"agree": 3, "disagree": 0}, "mean_difference": -0.0133, "mean_absolute_difference_as_percent_of_the_mean_size": 1.5, "mean_absolute_difference_in_changes_between_members_as_percent_of_their_mean_size": 2.9}}}]}